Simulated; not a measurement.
{"series": "Diffusion of La along interfaces of Ir (fcc)", "what_changes": "the liner or cap", "about": "These values are gathered from the members' own records, and the series may have further members that aren't given here. A pair of members is compared in the methods that have both. The methods disagree on it if two put it in opposite orders, each by more than any stated margin, and it's otherwise too close to tell if one is within that margin. Signs are counted likewise. A percentage is null where the mean size is within the margin. Agreement between methods doesn't show that they're right.", "quantities": [{"quantity": "activation energy in the easiest direction, in eV", "methods_and_checks": ["r²SCAN forms and saddles in the DFT code, from a learned potential's search, with the other methods as single points on those structures, scaled to their own lattices. They're at 0 K, with one defect in a small periodic cell. Each activation energy counts from the lowest state in its own cell, so an interface that binds the mover can have a higher one than the crystal and still carry more. H, B, C, N and O were made to travel only as interstitials. Guests weren't tried inside the liner or cap. This sort missed its lab check, of activation energies along wires' interfaces. Differences between liners or caps were off by 0.39 eV, or 128% of their measured size. Real liners and caps are often amorphous, and ours are crystals."], "members": [{"member": "coincidence interface of Ir(111) with O-terminated α-quartz SiO2(0001)", "note": "For La on a site, at the interface: the host can rebuild around it into a structure that is 0.07 eV lower in r²SCAN, at the relaxations' settings. That was set aside, so its forms here are only metastable. For La in place of Ir, with one Ir vacancy, at the interface: in this narrow cell its displaced atoms can form a row that closes on its own image, which is no lone defect. Such forms were set aside, with the hops whose proposed paths pass them, though one such form lies 0.16 eV lower in r²SCAN, at the relaxations' settings. For La in place of Ir, with one Ir vacancy, at the interface: its highest hop along [-101] moves 4 atoms at once, by 10.4 Å in all, in a cell only 9.8 Å wide, so its barrier may depend on that width. For La as an interstitial, or on a site beside an interstitial Ir atom, at the interface: in this narrow cell it can travel through its periodic image, by a closed row of displaced atoms or by leaving a part of itself behind, which is no lone defect's route. Such forms, and the hops whose proposed paths do so, were set aside, though one such form lies 0.77 eV lower in r²SCAN, at the relaxations' settings. For La as an interstitial, or on a site beside an interstitial Ir atom, at the interface: the host can rebuild around it into a structure that is 1.55 eV lower in r²SCAN, at the relaxations' settings. That was set aside, so its forms here are only metastable, and a route through rebuilt ones might have a lower top. For La as an interstitial, or on a site beside an interstitial Ir atom, at the interface: it probably lies lower just beyond the searched zone, so it may not stay at the interface.", "r²SCAN": 3.99, "PBEsol": 4.41, "RPBE": 3.94}, {"member": "coincidence interface of Ir(111) with Ti-terminated TiN(111)", "r²SCAN": 2.76, "PBEsol": 3.1, "RPBE": 2.59}], "agreement": {"margin": 0.05, "all methods": {"on_each_member's_sign": {"agree": 2, "disagree": 0}, "on_each_pair's_order": {"agree": 1, "disagree": 0}}, "PBEsol against r²SCAN": {"on_each_member's_sign": {"agree": 2, "disagree": 0}, "on_each_pair's_order": {"agree": 1, "disagree": 0}, "mean_difference": 0.38, "mean_absolute_difference_as_percent_of_the_mean_size": 11.3, "mean_absolute_difference_in_changes_between_members_as_percent_of_their_mean_size": 6.5}, "RPBE against r²SCAN": {"on_each_member's_sign": {"agree": 2, "disagree": 0}, "on_each_pair's_order": {"agree": 1, "disagree": 0}, "mean_difference": -0.11, "mean_absolute_difference_as_percent_of_the_mean_size": 3.3, "mean_absolute_difference_in_changes_between_members_as_percent_of_their_mean_size": 9.8}}}, {"quantity": "segregation energy of the lowest state, in eV (negative where it's bound)", "methods_and_checks": ["r²SCAN forms and saddles in the DFT code, from a learned potential's search, with the other methods as single points on those structures, scaled to their own lattices. They're at 0 K, with one defect in a small periodic cell. Each activation energy counts from the lowest state in its own cell, so an interface that binds the mover can have a higher one than the crystal and still carry more. H, B, C, N and O were made to travel only as interstitials. Guests weren't tried inside the liner or cap. This sort missed its lab check, of activation energies along wires' interfaces. Differences between liners or caps were off by 0.39 eV, or 128% of their measured size. Real liners and caps are often amorphous, and ours are crystals."], "members": [{"member": "coincidence interface of Ir(111) with O-terminated α-quartz SiO2(0001)", "note": "For La on a site, at the interface: the host can rebuild around it into a structure that is 0.07 eV lower in r²SCAN, at the relaxations' settings. That was set aside, so its forms here are only metastable. For La in place of Ir, with one Ir vacancy, at the interface: in this narrow cell its displaced atoms can form a row that closes on its own image, which is no lone defect. Such forms were set aside, with the hops whose proposed paths pass them, though one such form lies 0.16 eV lower in r²SCAN, at the relaxations' settings. For La in place of Ir, with one Ir vacancy, at the interface: its highest hop along [-101] moves 4 atoms at once, by 10.4 Å in all, in a cell only 9.8 Å wide, so its barrier may depend on that width. For La as an interstitial, or on a site beside an interstitial Ir atom, at the interface: in this narrow cell it can travel through its periodic image, by a closed row of displaced atoms or by leaving a part of itself behind, which is no lone defect's route. Such forms, and the hops whose proposed paths do so, were set aside, though one such form lies 0.77 eV lower in r²SCAN, at the relaxations' settings. For La as an interstitial, or on a site beside an interstitial Ir atom, at the interface: the host can rebuild around it into a structure that is 1.55 eV lower in r²SCAN, at the relaxations' settings. That was set aside, so its forms here are only metastable, and a route through rebuilt ones might have a lower top. For La as an interstitial, or on a site beside an interstitial Ir atom, at the interface: it probably lies lower just beyond the searched zone, so it may not stay at the interface.", "r²SCAN": -8.45, "PBEsol": -7.87, "RPBE": -7.53}, {"member": "coincidence interface of Ir(111) with Ti-terminated TiN(111)", "r²SCAN": -0.82, "PBEsol": -0.77, "RPBE": -0.72}], "agreement": {"margin": 0.05, "all methods": {"on_each_member's_sign": {"agree": 2, "disagree": 0}, "on_each_pair's_order": {"agree": 1, "disagree": 0}}, "PBEsol against r²SCAN": {"on_each_member's_sign": {"agree": 2, "disagree": 0}, "on_each_pair's_order": {"agree": 1, "disagree": 0}, "mean_difference": 0.315, "mean_absolute_difference_as_percent_of_the_mean_size": 6.8, "mean_absolute_difference_in_changes_between_members_as_percent_of_their_mean_size": 6.9}, "RPBE against r²SCAN": {"on_each_member's_sign": {"agree": 2, "disagree": 0}, "on_each_pair's_order": {"agree": 1, "disagree": 0}, "mean_difference": 0.51, "mean_absolute_difference_as_percent_of_the_mean_size": 11.0, "mean_absolute_difference_in_changes_between_members_as_percent_of_their_mean_size": 10.7}}}, {"quantity": "activation energy in the easiest direction less the perfect crystal's, in eV", "methods_and_checks": ["r²SCAN forms and saddles in the DFT code, from a learned potential's search, with the other methods as single points on those structures, scaled to their own lattices. They're at 0 K, with one defect in a small periodic cell. Each activation energy counts from the lowest state in its own cell, so an interface that binds the mover can have a higher one than the crystal and still carry more. H, B, C, N and O were made to travel only as interstitials. Guests weren't tried inside the liner or cap. This sort missed its lab check, of activation energies along wires' interfaces. Differences between liners or caps were off by 0.39 eV, or 128% of their measured size. Real liners and caps are often amorphous, and ours are crystals."], "members": [{"member": "coincidence interface of Ir(111) with O-terminated α-quartz SiO2(0001)", "note": "For La on a site, at the interface: the host can rebuild around it into a structure that is 0.07 eV lower in r²SCAN, at the relaxations' settings. That was set aside, so its forms here are only metastable. For La in place of Ir, with one Ir vacancy, at the interface: in this narrow cell its displaced atoms can form a row that closes on its own image, which is no lone defect. Such forms were set aside, with the hops whose proposed paths pass them, though one such form lies 0.16 eV lower in r²SCAN, at the relaxations' settings. For La in place of Ir, with one Ir vacancy, at the interface: its highest hop along [-101] moves 4 atoms at once, by 10.4 Å in all, in a cell only 9.8 Å wide, so its barrier may depend on that width. For La as an interstitial, or on a site beside an interstitial Ir atom, at the interface: in this narrow cell it can travel through its periodic image, by a closed row of displaced atoms or by leaving a part of itself behind, which is no lone defect's route. Such forms, and the hops whose proposed paths do so, were set aside, though one such form lies 0.77 eV lower in r²SCAN, at the relaxations' settings. For La as an interstitial, or on a site beside an interstitial Ir atom, at the interface: the host can rebuild around it into a structure that is 1.55 eV lower in r²SCAN, at the relaxations' settings. That was set aside, so its forms here are only metastable, and a route through rebuilt ones might have a lower top. For La as an interstitial, or on a site beside an interstitial Ir atom, at the interface: it probably lies lower just beyond the searched zone, so it may not stay at the interface.", "r²SCAN": 1.0, "PBEsol": 1.01, "RPBE": 1.09}, {"member": "coincidence interface of Ir(111) with Ti-terminated TiN(111)", "r²SCAN": -0.24, "PBEsol": -0.29, "RPBE": -0.26}], "agreement": {"margin": 0.05, "all methods": {"on_each_member's_sign": {"agree": 2, "disagree": 0}, "on_each_pair's_order": {"agree": 1, "disagree": 0}}, "PBEsol against r²SCAN": {"on_each_member's_sign": {"agree": 2, "disagree": 0}, "on_each_pair's_order": {"agree": 1, "disagree": 0}, "mean_difference": -0.02, "mean_absolute_difference_as_percent_of_the_mean_size": 4.8, "mean_absolute_difference_in_changes_between_members_as_percent_of_their_mean_size": 4.8}, "RPBE against r²SCAN": {"on_each_member's_sign": {"agree": 2, "disagree": 0}, "on_each_pair's_order": {"agree": 1, "disagree": 0}, "mean_difference": 0.035, "mean_absolute_difference_as_percent_of_the_mean_size": 8.9, "mean_absolute_difference_in_changes_between_members_as_percent_of_their_mean_size": 8.9}}}, {"quantity": "activation energy of that mover's dilute flux in the easiest direction less the perfect crystal's, in eV (with the segregation energy counted)", "methods_and_checks": ["r²SCAN forms and saddles in the DFT code, from a learned potential's search, with the other methods as single points on those structures, scaled to their own lattices. They're at 0 K, with one defect in a small periodic cell. Each activation energy counts from the lowest state in its own cell, so an interface that binds the mover can have a higher one than the crystal and still carry more. H, B, C, N and O were made to travel only as interstitials. Guests weren't tried inside the liner or cap. This sort missed its lab check, of activation energies along wires' interfaces. Differences between liners or caps were off by 0.39 eV, or 128% of their measured size. Real liners and caps are often amorphous, and ours are crystals."], "members": [{"member": "coincidence interface of Ir(111) with O-terminated α-quartz SiO2(0001)", "note": "For La on a site, at the interface: the host can rebuild around it into a structure that is 0.07 eV lower in r²SCAN, at the relaxations' settings. That was set aside, so its forms here are only metastable. For La in place of Ir, with one Ir vacancy, at the interface: in this narrow cell its displaced atoms can form a row that closes on its own image, which is no lone defect. Such forms were set aside, with the hops whose proposed paths pass them, though one such form lies 0.16 eV lower in r²SCAN, at the relaxations' settings. For La in place of Ir, with one Ir vacancy, at the interface: its highest hop along [-101] moves 4 atoms at once, by 10.4 Å in all, in a cell only 9.8 Å wide, so its barrier may depend on that width. For La as an interstitial, or on a site beside an interstitial Ir atom, at the interface: in this narrow cell it can travel through its periodic image, by a closed row of displaced atoms or by leaving a part of itself behind, which is no lone defect's route. Such forms, and the hops whose proposed paths do so, were set aside, though one such form lies 0.77 eV lower in r²SCAN, at the relaxations' settings. For La as an interstitial, or on a site beside an interstitial Ir atom, at the interface: the host can rebuild around it into a structure that is 1.55 eV lower in r²SCAN, at the relaxations' settings. That was set aside, so its forms here are only metastable, and a route through rebuilt ones might have a lower top. For La as an interstitial, or on a site beside an interstitial Ir atom, at the interface: it probably lies lower just beyond the searched zone, so it may not stay at the interface.", "r²SCAN": -7.45, "PBEsol": -6.86, "RPBE": -6.44}, {"member": "coincidence interface of Ir(111) with Ti-terminated TiN(111)", "r²SCAN": -1.06, "PBEsol": -1.06, "RPBE": -0.98}], "agreement": {"margin": 0.05, "all methods": {"on_each_member's_sign": {"agree": 2, "disagree": 0}, "on_each_pair's_order": {"agree": 1, "disagree": 0}}, "PBEsol against r²SCAN": {"on_each_member's_sign": {"agree": 2, "disagree": 0}, "on_each_pair's_order": {"agree": 1, "disagree": 0}, "mean_difference": 0.295, "mean_absolute_difference_as_percent_of_the_mean_size": 6.9, "mean_absolute_difference_in_changes_between_members_as_percent_of_their_mean_size": 9.2}, "RPBE against r²SCAN": {"on_each_member's_sign": {"agree": 2, "disagree": 0}, "on_each_pair's_order": {"agree": 1, "disagree": 0}, "mean_difference": 0.545, "mean_absolute_difference_as_percent_of_the_mean_size": 12.8, "mean_absolute_difference_in_changes_between_members_as_percent_of_their_mean_size": 14.6}}}]}